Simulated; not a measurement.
{"series": "Paramagnetic pairs with an interstitial Cu in silicon, at the charge 0", "what_changes": "its partner (a small v is a vacancy)", "about": "These values are gathered from the members' own records, and the series may have further members that aren't given here. A pair of members is compared in the methods that have both. The methods disagree on it if two put it in opposite orders, each by more than any stated margin, and it's otherwise too close to tell if one is within that margin. Signs are counted likewise. A percentage is null where the mean size is within the margin. Agreement between methods doesn't show that they're right.", "quantities": [{"quantity": "the principal hyperfine coupling of ²⁹Si, for the shell and along the axis where it's largest in HSE06, in MHz", "methods_and_checks": ["These are calculated by DFT in VASP, in HSE06, a dielectric-dependent PBE0, r²SCAN and PBEsol, all at HSE06's static structure, with no spin–orbit coupling. Even in the hybrids, a small isotropic part can be off by tens of per cent or more for that reason, as each record's tests on radicals show. Each cell has one k-point. For the same spin density a coupling goes as 1/S. Against measured couplings, HSE06's median error in size was 7% for nuclei other than transition-metal guests' own, which passed our check, and 39% for those, which missed it: d³ and d⁵ ions were too small, and the d⁷ and d⁸ ions of Co, Ni and Cu too large."], "members": [{"member": "Ge_Si, S = 1/2", "note": "its spin is spread widely", "HSE06": -73.9, "DD-PBE0": -70.6, "r²SCAN": -73.3}, {"member": "Sn_Si, S = 1/2", "note": "its spin is spread widely. In PBEsol this coupling differs between the one k-point and a mesh by 11% of the larger.", "HSE06": -81.4, "DD-PBE0": -77.7, "r²SCAN": -80.4, "PBEsol": -72.8}, {"member": "Zn_Si, S = 1/2", "note": "its own record has a further note; the PAW file's error in its metal's a is large; its spin is spread widely. The energy changes little in HSE06 as the spin is shared otherwise among its atoms, so a real centre may share it otherwise, or show an average. In PBEsol this coupling differs between the one k-point and a mesh by 17% of the larger.", "HSE06": -162.0, "DD-PBE0": -127.0, "r²SCAN": -143.0}]}]}